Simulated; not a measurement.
{"material": "F-43m GaAs(111)B on P6₃mc CdS(10-10)", "family": "junctions of semiconductors and insulators", "design": {"substrate": "CdS", "film": "GaAs", "fit": 1}, "method": "One abrupt interface between two stoichiometric slabs in vacuum, at 0 K, with the film strained to the substrate. Indices are on the axes of each space group's standard setting. Each crystal was relaxed beforehand in r²SCAN+rVV10 in VASP. The learned potential PET-MAD ranked its faces and endings, and with D3 chose the arrangement, and but for magnetic metals and some other magnets set the film's thinning and inner displacements and each slab's far face, which DFT holds as they are. r²SCAN+rVV10 in our DFT code (PAW, 480 eV, dipole correction) relaxed up to 6 Å on each side of the interface, and the same atoms of each slab alone, for up to three pairs of endings. The values are those of the pair with the highest work of separation less the cost of its two cuts, which is the potential's less what the bare slabs gain in DFT. Band edges are those of the unstrained bulk crystals in HSE06, plus any spin–orbit shift from r²SCAN in VASP, lined up by the atoms' potentials in each slab's middle, and followed to the interface along any field there.", "check_against_measurements": {"summary": "The valence offsets were compared with published measurements on 103 pairs, whatever face was measured, and the conduction offsets on 40, many of them derived from measured gaps. They were 0.91 and 0.93 eV off (root mean square). Half of the valence offsets were within 0.38 eV, but 19 missed by over 1 eV, and the worst by 3.9 eV. Sorted afterwards, those with a face that is said to be made neutral by a partly filled plane, or with a warning of a field, did no better than predicting no change, and those with a gap of over 6 eV were about 1.2 eV off. The work and the dipole are unchecked. About a fifth of the library was added after this comparison: most of its magnets, ordered alloys and semimetals, every crystal of over 24 atoms, and those with Pr, Nd or a noble gas.", "properties": {"valence offset": {"bar": "missed, with a mean error in a change of 0.92 eV, against a bar of 0.35 and 1.76 for predicting no change", "least_change_taken_as_resolved": "0.95 eV"}, "conduction offset": {"bar": "missed, with a mean error in a change of 0.70 eV, against a bar of 0.35 and 1.42 for predicting no change", "least_change_taken_as_resolved": "0.95 eV"}}}, "known_limit": "Our DFT code often warns that a k-mesh, which is shifted off Γ, lacks the crystal's symmetry. For 107 bulk crystals with that warning, the HSE06 gaps were within 0.1 eV of VASP's. Its effect on the slabs is untested.", "warnings": ["Nothing tests how far the two crystals would react in time, or whether this interface could be grown. Other faces, endings or oxygen contents can give very different values."], "caution": "Some of these results are doubtful; see the notes after them.", "substrate": {"formula": "CdS", "space_group": "P6_3mc", "lattice_lengths_A": [4.149, 4.149, 6.761], "face": "(10-10)", "cells_in_the_ending": 1, "outer_planes_before_relaxing": "CdS, CdS at 1.2 Å", "on_the_relaxed_bare_face": "each element's outermost atom lies at a depth of 0.0 Å for S and 0.8 Å for Cd", "hse06_gap_eV": 2.19, "r2scan_rvv10_gap_without_spin_orbit_coupling_eV": 1.59, "spin_orbit_coupling_included": true, "bare_ionisation_energy_eV": 6.74, "bare_electron_affinity_eV": 4.55}, "film": {"formula": "GaAs", "space_group": "F-43m", "lattice_lengths_A": [5.65, 5.65, 5.65], "face": "(111)B", "cells_in_the_ending": 4, "outer_planes_before_relaxing": "Ga, As₄ at 2.4 Å", "on_the_relaxed_bare_face": "each element's outermost atom lies at a depth of 0.0 Å for Ga and 0.9 Å for As", "note": "The lattice lengths are the unstrained crystal's, and the bare levels the strained film's.", "hse06_gap_eV": 1.31, "r2scan_rvv10_gap_without_spin_orbit_coupling_eV": 1.02, "spin_orbit_coupling_included": true, "bare_ionisation_energy_eV": 4.88, "bare_electron_affinity_eV": 3.58}, "fit": "4 cells of GaAs(111)B on 2 of CdS(10-10), with [10-1] along [1-21-3], in 56.1 Å² and 104 atoms; the film is strained by +3.9% and −2.3% in the plane and −0.2% along its normal", "values": {"valence_offset_eV": 1.28, "conduction_offset_eV": 0.4, "work_of_separation_J_per_m2": 1.05, "shortest_distance_across_A": 2.34, "interface_dipole_eV": -0.57, "alignment": "staggered (type II), with the lower conduction edge in CdS and the higher valence edge in GaAs"}, "standard_errors": {}, "definitions": {"valence_offset_eV": "The film's valence edge less the substrate's.", "conduction_offset_eV": "The film's conduction edge less the substrate's.", "work_of_separation_J_per_m2": "The energy to part the interface into two relaxed slabs, with the film still strained.", "shortest_distance_across_A": "The shortest distance between an atom of the substrate and one of the film.", "interface_dipole_eV": "How far joining raises the film's levels against the substrate's, from where a common vacuum level puts them."}, "search": ["the learned potential PET-MAD, with D3's dispersion, relaxed 32 placings of 2 pairs of endings, and has a work of separation of 1.09 J/m² for this one", "CdS ends, before relaxing and in one cell of its face, in CdS, CdS at 1.2 Å", "GaAs(111)B is made neutral by a partly filled outer plane, and ends, before relaxing and in 4 cells of its face, in Ga, As₄ at 2.4 Å"], "other_endings": ["in the same DFT with GaAs ending in As₃, Ga₄ at 0.8 Å, which ranks 0.76 J/m² behind: valence offset +0.10 eV, conduction offset −0.79 eV, dipole −0.80 eV and work of separation 0.43 J/m², with a bare ionisation energy of 5.84 eV for GaAs and As–Cd nearest across (its joined cell's furthest atom, of Ga, moved 0.53 Å; less sure, for next to no gap in the joined cell and states deep in a bare slab's gap)"], "bonding": "shortest distance across 2.34 Å (Ga–S, the film's atom first); contacts within 1.17 times their covalent radii and 0.7 Å of both atoms' shortest: Ga–S 5.3 per nm² at 2.34–2.35 Å, As–Cd 5.3 per nm² at 2.59 Å", "structure": {"cell_A": [[4.149, 6.761, 0.0], [-4.149, 6.761, 0.0], [0.0, 0.0, 56.0]], "symbols": "Cd S Cd S Cd S Cd S Cd S Cd S Cd S Cd S Cd S Cd S Cd S Cd S Cd S Cd S Cd S Cd S Cd S Cd S Cd S Cd S Cd S Cd S Cd S Cd S Ga Ga Ga As As As As Ga Ga Ga Ga As As As As Ga Ga Ga Ga As As As As Ga Ga Ga Ga As As As As Ga Ga Ga Ga As As As As Ga Ga Ga Ga As As As As Ga Ga Ga Ga As As As As Ga", "substrate_atoms": 48, "positions_from_the_learned_potential_A": [[-2.07, 6.3, 7.85], [2.07, 4.02, 7.1], [0.0, 3.36, 8.34], [0.0, 0.77, 8.49], [0.0, 6.71, 10.91], [0.0, 10.94, 10.8], [2.07, 3.38, 12.03], [-2.07, 7.6, 12.03], [-2.07, 6.76, 14.43], [2.07, 4.22, 14.43], [0.0, 3.38, 15.62], [0.0, 0.84, 15.62], [-0.0, 6.76, 18.02], [-0.0, 10.98, 18.02], [2.07, 3.38, 19.22], [-2.07, 7.6, 19.22], [-2.07, 6.76, 21.61], [2.07, 4.22, 21.61], [0.0, 3.75, 22.91], [0.0, 1.23, 22.16], [-0.04, 5.45, 26.65], [-0.02, 10.17, 25.58], [-2.04, 8.98, 26.63], [-2.33, 6.48, 25.87], [2.08, 6.3, 7.85], [-2.07, 4.02, 7.1], [0.0, 10.13, 8.34], [0.0, 7.54, 8.49], [0.0, 13.47, 10.91], [0.0, 4.18, 10.8], [-2.07, 3.38, 12.03], [2.07, 7.6, 12.03], [2.07, 6.76, 14.43], [-2.07, 4.22, 14.43], [0.0, 10.14, 15.62], [0.0, 7.6, 15.62], [-0.0, 0.0, 18.02], [-0.0, 4.22, 18.02], [-2.07, 3.38, 19.22], [2.07, 7.6, 19.22], [2.07, 6.76, 21.61], [-2.07, 4.22, 21.61], [-0.0, 9.87, 22.68], [0.0, 7.4, 22.93], [-0.06, 0.58, 24.43], [-0.02, 3.22, 25.42], [1.99, 8.99, 26.64], [2.27, 6.48, 25.9], [-2.09, 4.84, 48.89], [0.16, 1.23, 48.9], [-0.19, 7.99, 48.9], [-2.09, 9.51, 48.81], [0.18, 5.62, 48.82], [-0.21, 12.38, 48.82], [2.06, 9.14, 48.76], [-0.01, 5.73, 46.33], [-2.09, 9.14, 46.34], [2.06, 9.11, 46.26], [-0.01, 12.5, 46.34], [-0.01, 10.21, 45.48], [2.06, 6.81, 45.49], [-2.09, 6.84, 45.49], [-0.01, 3.45, 45.48], [2.06, 6.79, 43.04], [-0.01, 10.17, 43.04], [-0.01, 3.41, 43.04], [-2.09, 6.79, 43.04], [-2.09, 4.5, 42.24], [-0.01, 1.12, 42.24], [-0.01, 7.88, 42.24], [2.06, 4.5, 42.24], [-0.01, 1.16, 39.79], [-2.09, 4.54, 39.79], [2.06, 4.54, 39.79], [-0.01, 7.92, 39.79], [-0.01, 5.63, 38.98], [-2.09, 9.01, 38.98], [2.06, 9.01, 38.98], [-0.01, 12.39, 38.98], [-2.09, 9.04, 36.53], [-0.01, 5.66, 36.53], [-0.01, 12.42, 36.53], [2.06, 9.04, 36.53], [2.06, 6.76, 35.73], [-0.01, 10.14, 35.73], [-0.01, 3.37, 35.73], [-2.09, 6.76, 35.73], [-0.01, 10.17, 33.28], [2.06, 6.79, 33.28], [-2.09, 6.79, 33.28], [-0.01, 3.41, 33.28], [-0.01, 1.1, 32.46], [-2.08, 4.49, 32.49], [2.06, 4.49, 32.49], [-0.01, 7.87, 32.48], [-2.05, 4.44, 30.05], [-0.01, 1.08, 29.99], [-0.01, 7.85, 30.03], [2.02, 4.43, 30.05], [-2.09, 8.93, 29.21], [-0.01, 5.55, 29.23], [-0.01, 12.24, 29.26], [2.07, 8.93, 29.22], [-0.02, 12.14, 26.85]], "relaxed_positions_A": [[-2.07, 6.3, 7.85], [2.07, 4.02, 7.1], [0.0, 3.36, 8.34], [0.0, 0.77, 8.49], [0.0, 6.71, 10.91], [0.0, 10.94, 10.8], [2.07, 3.38, 12.03], [-2.07, 7.6, 12.03], [-2.07, 6.76, 14.43], [2.07, 4.22, 14.43], [0.0, 3.38, 15.62], [0.0, 0.84, 15.62], [0.0, 6.76, 18.02], [0.0, 10.98, 18.02], [2.07, 3.38, 19.22], [-2.07, 7.6, 19.22], [-2.07, 6.76, 21.61], [2.07, 4.22, 21.61], [0.0, 3.76, 22.92], [0.0, 1.25, 22.14], [-0.03, 5.44, 26.64], [-0.02, 10.17, 25.58], [-2.04, 8.96, 26.63], [-2.33, 6.46, 25.88], [2.08, 6.3, 7.85], [-2.07, 4.02, 7.1], [0.0, 10.13, 8.34], [0.0, 7.54, 8.49], [0.0, 13.47, 10.91], [0.0, 4.18, 10.8], [-2.07, 3.38, 12.03], [2.07, 7.6, 12.03], [2.07, 6.76, 14.43], [-2.07, 4.22, 14.43], [0.0, 10.14, 15.62], [0.0, 7.6, 15.62], [0.0, 0.0, 18.02], [0.0, 4.22, 18.02], [-2.07, 3.38, 19.22], [2.07, 7.6, 19.22], [2.07, 6.76, 21.61], [-2.07, 4.22, 21.61], [-0.0, 9.9, 22.74], [0.0, 7.4, 22.94], [-0.04, 0.57, 24.42], [-0.02, 3.21, 25.42], [1.99, 8.97, 26.64], [2.28, 6.46, 25.9], [-2.09, 4.85, 48.89], [0.16, 1.24, 48.9], [-0.2, 8.0, 48.91], [-2.09, 9.51, 48.81], [0.17, 5.63, 48.83], [-0.21, 12.39, 48.83], [2.05, 9.15, 48.76], [-0.02, 5.74, 46.34], [-2.09, 9.15, 46.34], [2.06, 9.12, 46.27], [-0.01, 12.5, 46.34], [-0.01, 10.21, 45.49], [2.06, 6.82, 45.49], [-2.09, 6.84, 45.5], [-0.01, 3.45, 45.49], [2.06, 6.8, 43.05], [-0.01, 10.18, 43.05], [-0.01, 3.42, 43.05], [-2.09, 6.8, 43.05], [-2.09, 4.51, 42.24], [-0.01, 1.13, 42.24], [-0.01, 7.89, 42.24], [2.06, 4.51, 42.24], [-0.01, 1.16, 39.79], [-2.09, 4.55, 39.79], [2.06, 4.55, 39.79], [-0.01, 7.93, 39.79], [-0.01, 5.64, 38.99], [-2.09, 9.02, 38.99], [2.06, 9.02, 38.99], [-0.01, 12.4, 38.99], [-2.09, 9.05, 36.54], [-0.01, 5.67, 36.54], [-0.01, 12.43, 36.54], [2.06, 9.05, 36.54], [2.06, 6.76, 35.73], [-0.01, 10.14, 35.73], [-0.01, 3.38, 35.73], [-2.09, 6.76, 35.73], [-0.01, 10.18, 33.28], [2.06, 6.8, 33.28], [-2.09, 6.8, 33.28], [-0.01, 3.42, 33.28], [-0.01, 1.11, 32.46], [-2.09, 4.5, 32.49], [2.06, 4.5, 32.49], [-0.01, 7.88, 32.48], [-2.05, 4.43, 30.06], [-0.01, 1.07, 29.99], [-0.01, 7.85, 30.03], [2.02, 4.43, 30.05], [-2.09, 8.92, 29.22], [-0.01, 5.55, 29.23], [-0.01, 12.23, 29.27], [2.07, 8.92, 29.22], [-0.02, 12.14, 26.85]], "largest_force_eV_per_A": 0.015}, "notes_on_the_results": {"warnings": ["GaAs's bare levels, and so the dipole, are those of its partly filled plane, and may be far from a real surface's. So may the line-up, where the crystals hardly bond.", "The joined cell has rearranged, moving an atom of Cd in CdS by 1.9 Å, and another search could end elsewhere.", "Alone, the slab of GaAs has rearranged, moving an atom of Ga by 2.7 Å. Its bare levels are that slab's, and the work is measured against it."]}, "run_times": ["structure search with the learned potential PET-MAD and D3 (104 atoms): 189 s on 16 vCPUs (AMD EPYC).", "r²SCAN+rVV10 potentials and edges of a bulk crystal in our DFT code, 2 runs (2 to 4 atoms): 5 to 9 s each on 16 vCPUs (Intel Xeon).", "HSE06 band edges of a bulk crystal in our DFT code, 2 runs (2 to 4 atoms): 11 to 23 s each on 16 vCPUs (Intel Xeon).", "r²SCAN+rVV10 relaxation of a slab in our DFT code, 5 runs (48 to 104 atoms): 24 to 122 s each on 16 vCPUs (AMD EPYC).", "r²SCAN+rVV10 single point of a slab in our DFT code, 5 runs (48 to 104 atoms): 33 to 301 s each on 16 vCPUs (AMD EPYC, Intel Xeon)."]}